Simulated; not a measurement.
{"series": "On LaF₃(0001), one La atom takes 2 of a neutral base", "what_changes": "the ligand", "about": "These values are gathered from the members' own records, and the series may have further members that aren't given here. A pair of members is compared in the methods that have both. The methods disagree on it if two put it in opposite orders, each by more than any stated margin, and it's otherwise too close to tell if one is within that margin. Signs are counted likewise. A percentage is null where the mean size is within the margin. Agreement between methods doesn't show that they're right.", "quantities": [{"quantity": "the energy to take up the last ligand, in eV", "methods_and_checks": ["A model of a step in thermal atomic layer etching. Materials and reagents are varied systematically, so this pair needn't be a known or workable etch. Each value is the energy of its equation's right side less the left, so a large positive one is a very unfavourable step. What isn't in square brackets is a gas. Each gas is the one written molecule, though some would condense or form dimers, as those of Al and Ga do strongly. Plane-wave PAW DFT, with no zero-point terms. Learned potentials proposed the structures, r²SCAN+rVV10 converged them, and any other method is a single point on those. RPBE has no dispersion term, so can put a state that dispersion binds, as it does a large adsorbed molecule, far too high. This sort of step hasn't been checked against measurements on surfaces. With two or more ligands on the atom, one search alone can miss a far lower form. "], "members": [{"member": "CH₃CN", "note": "[La with 1 CH₃CN] + CH₃CN → [La with 2 CH₃CN]. With 2 CH₃CN, 1 of the surface's own F has gone to a new site, and that state's energy includes this, on which the methods can differ much. With 2 CH₃CN, a ligand is mainly bonded to a neighbouring La atom. By a learned potential, the surface with 2 CH₃CN on its La atom is metastable by about 0.7 eV.", "r²SCAN+rVV10": -0.09, "HSE06-D3(BJ)": -0.06, "rev-vdW-DF2": -0.01, "RPBE": 0.67, "ωB97M-V": -0.01}, {"member": "CO", "note": "[La with 1 CO] + CO → [La with 2 CO]. With 2 CO, 1 CO lies under the surface, and no way there was calculated. So that state's energy isn't that of binding on top. With 2 CO, a CO is bound side-on, by its O too. In r²SCAN+rVV10 the last CO's uptake costs energy. Only forms that hold it on this La atom were counted, so that state may be a forced one, whose energy includes the cost of opening the site, or a lower form was missed. The bonds that tie the atom to the surface fall from 9 to 7. By a learned potential, the surface with 2 CO on its La atom is metastable by about 2.8 eV.", "r²SCAN+rVV10": 2.35, "HSE06-D3(BJ)": 2.64, "rev-vdW-DF2": 2.39, "RPBE": 3.31, "ωB97M-V": 2.58}, {"member": "NH₃", "note": "[La with 1 NH₃] + NH₃ → [La with 2 NH₃]. By DFT, the surface with 2 NH₃ on its La atom is metastable by about 0.7 eV.", "r²SCAN+rVV10": -0.14, "HSE06-D3(BJ)": -0.11, "rev-vdW-DF2": -0.06, "RPBE": 0.48, "ωB97M-V": -0.16}, {"member": "NMe₃", "note": "One of its states wasn't found as a sound minimum, though it may have one."}, {"member": "N₂H₄", "note": "One of its states wasn't found as a sound minimum, though it may have one."}, {"member": "PEt₃", "note": "One of its states wasn't found as a sound minimum, though it may have one."}, {"member": "PMe₃", "note": "One of its states wasn't found as a sound minimum, though it may have one."}, {"member": "THF", "note": "One of its states wasn't found as a sound minimum, though it may have one."}, {"member": "py", "note": "[La with 1 py] + pyridine → [La with 2 py]. With 2 py, 2 of the surface's own F have gone to new sites, and that state's energy includes this, on which the methods can differ much. py is pyridine. By a learned potential, the surface with 2 py on its La atom is metastable by about 1.1 eV.", "r²SCAN+rVV10": 0.04, "HSE06-D3(BJ)": -0.04, "rev-vdW-DF2": 0.08, "RPBE": 1.06, "ωB97M-V": 0.02}], "agreement": {"margin": 0.03, "all methods but RPBE": {"on_each_member's_sign": {"agree": 2, "disagree": 1, "too_close_to_tell": 1}, "on_each_pair's_order": {"agree": 5, "disagree": 0, "too_close_to_tell": 1}}, "all methods": {"on_each_member's_sign": {"agree": 1, "disagree": 3}, "on_each_pair's_order": {"agree": 5, "disagree": 0, "too_close_to_tell": 1}}, "HSE06-D3(BJ) against r²SCAN+rVV10": {"on_each_member's_sign": {"agree": 3, "disagree": 1}, "on_each_pair's_order": {"agree": 5, "disagree": 0, "too_close_to_tell": 1}, "mean_difference": 0.0675, "mean_absolute_difference_as_percent_of_the_mean_size": 16.4, "mean_absolute_difference_in_changes_between_members_as_percent_of_their_mean_size": 14.6}, "rev-vdW-DF2 against r²SCAN+rVV10": {"on_each_member's_sign": {"agree": 3, "disagree": 0, "too_close_to_tell": 1}, "on_each_pair's_order": {"agree": 6, "disagree": 0}, "mean_difference": 0.06, "mean_absolute_difference_as_percent_of_the_mean_size": 9.2, "mean_absolute_difference_in_changes_between_members_as_percent_of_their_mean_size": 2.1}, "ωB97M-V against r²SCAN+rVV10": {"on_each_member's_sign": {"agree": 2, "disagree": 0, "too_close_to_tell": 2}, "on_each_pair's_order": {"agree": 5, "disagree": 0, "too_close_to_tell": 1}, "mean_difference": 0.0675, "mean_absolute_difference_as_percent_of_the_mean_size": 13.4, "mean_absolute_difference_in_changes_between_members_as_percent_of_their_mean_size": 11.2}, "RPBE against r²SCAN+rVV10": {"on_each_member's_sign": {"agree": 2, "disagree": 2}, "on_each_pair's_order": {"agree": 6, "disagree": 0}, "mean_difference": 0.84, "mean_absolute_difference_as_percent_of_the_mean_size": 128.2, "mean_absolute_difference_in_changes_between_members_as_percent_of_their_mean_size": 18.4}}}, {"quantity": "the energy for the atom to leave with its ligands, in eV", "methods_and_checks": ["A model of a step in thermal atomic layer etching. Materials and reagents are varied systematically, so this pair needn't be a known or workable etch. Each value is the energy of its equation's right side less the left, so a large positive one is a very unfavourable step. What isn't in square brackets is a gas. Each gas is the one written molecule, though some would condense or form dimers, as those of Al and Ga do strongly. Plane-wave PAW DFT, with no zero-point terms. Learned potentials proposed the structures, r²SCAN+rVV10 converged them, and any other method is a single point on those. RPBE has no dispersion term, so can put a state that dispersion binds, as it does a large adsorbed molecule, far too high. This sort of step hasn't been checked against measurements on surfaces. With two or more ligands on the atom, one search alone can miss a far lower form. "], "members": [{"member": "CH₃CN", "note": "[La with 2 CH₃CN] → [vacancy] + LaF₃(CH₃CN)₂. With 2 CH₃CN, 1 of the surface's own F has gone to a new site, and that state's energy includes this, on which the methods can differ much. With 2 CH₃CN, a ligand is mainly bonded to a neighbouring La atom. By a learned potential, the surface with 2 CH₃CN on its La atom is metastable by about 0.7 eV.", "r²SCAN+rVV10": 5.45, "HSE06-D3(BJ)": 5.07, "rev-vdW-DF2": 4.45, "RPBE": 1.41, "ωB97M-V": 5.56}, {"member": "CO", "note": "[La with 2 CO] → [vacancy] + LaF₃(CO)₂. With 2 CO, 1 CO lies under the surface, and no way there was calculated. So that state's energy isn't that of binding on top. With 2 CO, a CO is bound side-on, by its O too. In r²SCAN+rVV10 the last CO's uptake costs energy. Only forms that hold it on this La atom were counted, so that state may be a forced one, whose energy includes the cost of opening the site, or a lower form was missed. The bonds that tie the atom to the surface fall from 9 to 7. By a learned potential, the surface with 2 CO on its La atom is metastable by about 2.8 eV.", "r²SCAN+rVV10": 3.67, "HSE06-D3(BJ)": 2.97, "rev-vdW-DF2": 2.64, "RPBE": -0.62, "ωB97M-V": 3.66}, {"member": "NH₃", "note": "[La with 2 NH₃] → [vacancy] + LaF₃(NH₃)₂. By DFT, the surface with 2 NH₃ on its La atom is metastable by about 0.7 eV.", "r²SCAN+rVV10": 5.62, "HSE06-D3(BJ)": 5.12, "rev-vdW-DF2": 4.56, "RPBE": 1.68, "ωB97M-V": 5.77}, {"member": "NMe₃", "note": "One of its states wasn't found as a sound minimum, though it may have one."}, {"member": "N₂H₄", "note": "One of its states wasn't found as a sound minimum, though it may have one."}, {"member": "PEt₃", "note": "One of its states wasn't found as a sound minimum, though it may have one."}, {"member": "PMe₃", "note": "One of its states wasn't found as a sound minimum, though it may have one."}, {"member": "THF", "note": "One of its states wasn't found as a sound minimum, though it may have one."}, {"member": "py", "note": "[La with 2 py] → [vacancy] + LaF₃(py)₂. With 2 py, 2 of the surface's own F have gone to new sites, and that state's energy includes this, on which the methods can differ much. By a learned potential, the surface with 2 py on its La atom is metastable by about 1.1 eV.", "r²SCAN+rVV10": 5.24, "HSE06-D3(BJ)": 4.93, "rev-vdW-DF2": 4.23, "RPBE": 0.85, "ωB97M-V": 5.43}], "agreement": {"margin": 0.03, "all methods but RPBE": {"on_each_member's_sign": {"agree": 4, "disagree": 0}, "on_each_pair's_order": {"agree": 6, "disagree": 0}}, "all methods": {"on_each_member's_sign": {"agree": 3, "disagree": 1}, "on_each_pair's_order": {"agree": 6, "disagree": 0}}, "HSE06-D3(BJ) against r²SCAN+rVV10": {"on_each_member's_sign": {"agree": 4, "disagree": 0}, "on_each_pair's_order": {"agree": 6, "disagree": 0}, "mean_difference": -0.473, "mean_absolute_difference_as_percent_of_the_mean_size": 9.5, "mean_absolute_difference_in_changes_between_members_as_percent_of_their_mean_size": 21.3}, "rev-vdW-DF2 against r²SCAN+rVV10": {"on_each_member's_sign": {"agree": 4, "disagree": 0}, "on_each_pair's_order": {"agree": 6, "disagree": 0}, "mean_difference": -1.02, "mean_absolute_difference_as_percent_of_the_mean_size": 20.5, "mean_absolute_difference_in_changes_between_members_as_percent_of_their_mean_size": 3.3}, "ωB97M-V against r²SCAN+rVV10": {"on_each_member's_sign": {"agree": 4, "disagree": 0}, "on_each_pair's_order": {"agree": 6, "disagree": 0}, "mean_difference": 0.11, "mean_absolute_difference_as_percent_of_the_mean_size": 2.3, "mean_absolute_difference_in_changes_between_members_as_percent_of_their_mean_size": 10.6}, "RPBE against r²SCAN+rVV10": {"on_each_member's_sign": {"agree": 3, "disagree": 1}, "on_each_pair's_order": {"agree": 6, "disagree": 0}, "mean_difference": -4.17, "mean_absolute_difference_as_percent_of_the_mean_size": 83.4, "mean_absolute_difference_in_changes_between_members_as_percent_of_their_mean_size": 26.4}}}, {"quantity": "the energy of the whole removal from this site, in eV", "methods_and_checks": ["A model of a step in thermal atomic layer etching. Materials and reagents are varied systematically, so this pair needn't be a known or workable etch. Each value is the energy of its equation's right side less the left, so a large positive one is a very unfavourable step. What isn't in square brackets is a gas. Each gas is the one written molecule, though some would condense or form dimers, as those of Al and Ga do strongly. Plane-wave PAW DFT, with no zero-point terms. Learned potentials proposed the structures, r²SCAN+rVV10 converged them, and any other method is a single point on those. RPBE has no dispersion term, so can put a state that dispersion binds, as it does a large adsorbed molecule, far too high. This sort of step hasn't been checked against measurements on surfaces. With two or more ligands on the atom, one search alone can miss a far lower form. "], "members": [{"member": "CH₃CN", "note": "[surface] + 2 CH₃CN → [vacancy] + LaF₃(CH₃CN)₂.", "r²SCAN+rVV10": 4.69, "HSE06-D3(BJ)": 4.34, "rev-vdW-DF2": 3.87, "RPBE": 2.06, "ωB97M-V": 4.88}, {"member": "CO", "note": "[surface] + 2 CO → [vacancy] + LaF₃(CO)₂.", "r²SCAN+rVV10": 5.66, "HSE06-D3(BJ)": 5.25, "rev-vdW-DF2": 4.72, "RPBE": 2.67, "ωB97M-V": 5.88}, {"member": "NH₃", "note": "[surface] + 2 NH₃ → [vacancy] + LaF₃(NH₃)₂.", "r²SCAN+rVV10": 4.53, "HSE06-D3(BJ)": 4.11, "rev-vdW-DF2": 3.66, "RPBE": 1.72, "ωB97M-V": 4.68}, {"member": "NMe₃", "note": "[surface] + 2 NMe₃ → [vacancy] + LaF₃(NMe₃)₂.", "r²SCAN+rVV10": 4.22, "HSE06-D3(BJ)": 3.85, "rev-vdW-DF2": 3.4, "RPBE": 1.85, "ωB97M-V": 4.39}, {"member": "N₂H₄", "note": "[surface] + 2 N₂H₄ → [vacancy] + LaF₃(N₂H₄)₂.", "r²SCAN+rVV10": 4.18, "HSE06-D3(BJ)": 3.87, "rev-vdW-DF2": 3.38, "RPBE": 1.77, "ωB97M-V": 4.39}, {"member": "PEt₃", "note": "[surface] + 2 PEt₃ → [vacancy] + LaF₃(PEt₃)₂.", "r²SCAN+rVV10": 4.55, "HSE06-D3(BJ)": 4.01, "rev-vdW-DF2": 3.73, "RPBE": 2.21, "ωB97M-V": 4.75}, {"member": "PMe₃", "note": "[surface] + 2 PMe₃ → [vacancy] + LaF₃(PMe₃)₂.", "r²SCAN+rVV10": 4.68, "HSE06-D3(BJ)": 4.22, "rev-vdW-DF2": 3.87, "RPBE": 2.12, "ωB97M-V": 4.93}, {"member": "THF", "note": "[surface] + 2 THF → [vacancy] + LaF₃(THF)₂.", "r²SCAN+rVV10": 4.4, "HSE06-D3(BJ)": 4.02, "rev-vdW-DF2": 3.56, "RPBE": 1.91, "ωB97M-V": 4.53}, {"member": "py", "note": "[surface] + 2 pyridine → [vacancy] + LaF₃(py)₂.", "r²SCAN+rVV10": 4.34, "HSE06-D3(BJ)": 3.91, "rev-vdW-DF2": 3.47, "RPBE": 1.73, "ωB97M-V": 4.48}], "agreement": {"margin": 0.03, "all methods but RPBE": {"on_each_member's_sign": {"agree": 9, "disagree": 0}, "on_each_pair's_order": {"agree": 32, "disagree": 2, "too_close_to_tell": 2}}, "all methods": {"on_each_member's_sign": {"agree": 9, "disagree": 0}, "on_each_pair's_order": {"agree": 24, "disagree": 9, "too_close_to_tell": 3}}, "HSE06-D3(BJ) against r²SCAN+rVV10": {"on_each_member's_sign": {"agree": 9, "disagree": 0}, "on_each_pair's_order": {"agree": 32, "disagree": 0, "too_close_to_tell": 4}, "mean_difference": -0.408, "mean_absolute_difference_as_percent_of_the_mean_size": 8.9, "mean_absolute_difference_in_changes_between_members_as_percent_of_their_mean_size": 17.3}, "rev-vdW-DF2 against r²SCAN+rVV10": {"on_each_member's_sign": {"agree": 9, "disagree": 0}, "on_each_pair's_order": {"agree": 33, "disagree": 0, "too_close_to_tell": 3}, "mean_difference": -0.843, "mean_absolute_difference_as_percent_of_the_mean_size": 18.4, "mean_absolute_difference_in_changes_between_members_as_percent_of_their_mean_size": 10.5}, "ωB97M-V against r²SCAN+rVV10": {"on_each_member's_sign": {"agree": 9, "disagree": 0}, "on_each_pair's_order": {"agree": 33, "disagree": 0, "too_close_to_tell": 3}, "mean_difference": 0.184, "mean_absolute_difference_as_percent_of_the_mean_size": 4.0, "mean_absolute_difference_in_changes_between_members_as_percent_of_their_mean_size": 10.7}, "RPBE against r²SCAN+rVV10": {"on_each_member's_sign": {"agree": 9, "disagree": 0}, "on_each_pair's_order": {"agree": 26, "disagree": 7, "too_close_to_tell": 3}, "mean_difference": -2.58, "mean_absolute_difference_as_percent_of_the_mean_size": 56.3, "mean_absolute_difference_in_changes_between_members_as_percent_of_their_mean_size": 54.9}}}, {"quantity": "the energy of the whole removal from the bulk crystal, in eV", "methods_and_checks": ["A model of a step in thermal atomic layer etching. Materials and reagents are varied systematically, so this pair needn't be a known or workable etch. Each value is the energy of its equation's right side less the left, so a large positive one is a very unfavourable step. What isn't in square brackets is a gas. Each gas is the one written molecule, though some would condense or form dimers, as those of Al and Ga do strongly. Plane-wave PAW DFT, with no zero-point terms. Learned potentials proposed the structures, r²SCAN+rVV10 converged them, and any other method is a single point on those. RPBE has no dispersion term, so can put a state that dispersion binds, as it does a large adsorbed molecule, far too high. This sort of step hasn't been checked against measurements on surfaces. With two or more ligands on the atom, one search alone can miss a far lower form. "], "members": [{"member": "CH₃CN", "note": "[La's share of the crystal] + 2 CH₃CN → LaF₃(CH₃CN)₂.", "r²SCAN+rVV10": 2.95, "HSE06-D3(BJ)": 2.87, "rev-vdW-DF2": 2.48, "RPBE": 1.4, "ωB97M-V": 3.12}, {"member": "CO", "note": "[La's share of the crystal] + 2 CO → LaF₃(CO)₂.", "r²SCAN+rVV10": 3.92, "HSE06-D3(BJ)": 3.79, "rev-vdW-DF2": 3.33, "RPBE": 2.01, "ωB97M-V": 4.12}, {"member": "NH₃", "note": "[La's share of the crystal] + 2 NH₃ → LaF₃(NH₃)₂.", "r²SCAN+rVV10": 2.8, "HSE06-D3(BJ)": 2.64, "rev-vdW-DF2": 2.27, "RPBE": 1.06, "ωB97M-V": 2.92}, {"member": "NMe₃", "note": "[La's share of the crystal] + 2 NMe₃ → LaF₃(NMe₃)₂.", "r²SCAN+rVV10": 2.49, "HSE06-D3(BJ)": 2.39, "rev-vdW-DF2": 2.01, "RPBE": 1.19, "ωB97M-V": 2.62}, {"member": "N₂H₄", "note": "[La's share of the crystal] + 2 N₂H₄ → LaF₃(N₂H₄)₂.", "r²SCAN+rVV10": 2.44, "HSE06-D3(BJ)": 2.41, "rev-vdW-DF2": 1.99, "RPBE": 1.11, "ωB97M-V": 2.62}, {"member": "PEt₃", "note": "[La's share of the crystal] + 2 PEt₃ → LaF₃(PEt₃)₂.", "r²SCAN+rVV10": 2.81, "HSE06-D3(BJ)": 2.54, "rev-vdW-DF2": 2.34, "RPBE": 1.55, "ωB97M-V": 2.98}, {"member": "PMe₃", "note": "[La's share of the crystal] + 2 PMe₃ → LaF₃(PMe₃)₂.", "r²SCAN+rVV10": 2.95, "HSE06-D3(BJ)": 2.75, "rev-vdW-DF2": 2.48, "RPBE": 1.45, "ωB97M-V": 3.16}, {"member": "THF", "note": "[La's share of the crystal] + 2 THF → LaF₃(THF)₂.", "r²SCAN+rVV10": 2.67, "HSE06-D3(BJ)": 2.55, "rev-vdW-DF2": 2.17, "RPBE": 1.25, "ωB97M-V": 2.76}, {"member": "py", "note": "[La's share of the crystal] + 2 pyridine → LaF₃(py)₂.", "r²SCAN+rVV10": 2.6, "HSE06-D3(BJ)": 2.44, "rev-vdW-DF2": 2.08, "RPBE": 1.06, "ωB97M-V": 2.71}], "agreement": {"margin": 0.03, "all methods but RPBE": {"on_each_member's_sign": {"agree": 9, "disagree": 0}, "on_each_pair's_order": {"agree": 31, "disagree": 2, "too_close_to_tell": 3}}, "all methods": {"on_each_member's_sign": {"agree": 9, "disagree": 0}, "on_each_pair's_order": {"agree": 24, "disagree": 9, "too_close_to_tell": 3}}, "HSE06-D3(BJ) against r²SCAN+rVV10": {"on_each_member's_sign": {"agree": 9, "disagree": 0}, "on_each_pair's_order": {"agree": 31, "disagree": 0, "too_close_to_tell": 5}, "mean_difference": -0.139, "mean_absolute_difference_as_percent_of_the_mean_size": 4.9, "mean_absolute_difference_in_changes_between_members_as_percent_of_their_mean_size": 18.2}, "rev-vdW-DF2 against r²SCAN+rVV10": {"on_each_member's_sign": {"agree": 9, "disagree": 0}, "on_each_pair's_order": {"agree": 33, "disagree": 0, "too_close_to_tell": 3}, "mean_difference": -0.498, "mean_absolute_difference_as_percent_of_the_mean_size": 17.5, "mean_absolute_difference_in_changes_between_members_as_percent_of_their_mean_size": 10.7}, "ωB97M-V against r²SCAN+rVV10": {"on_each_member's_sign": {"agree": 9, "disagree": 0}, "on_each_pair's_order": {"agree": 33, "disagree": 0, "too_close_to_tell": 3}, "mean_difference": 0.153, "mean_absolute_difference_as_percent_of_the_mean_size": 5.4, "mean_absolute_difference_in_changes_between_members_as_percent_of_their_mean_size": 11.2}, "RPBE against r²SCAN+rVV10": {"on_each_member's_sign": {"agree": 9, "disagree": 0}, "on_each_pair's_order": {"agree": 26, "disagree": 7, "too_close_to_tell": 3}, "mean_difference": -1.51, "mean_absolute_difference_as_percent_of_the_mean_size": 52.9, "mean_absolute_difference_in_changes_between_members_as_percent_of_their_mean_size": 55.0}}}]}